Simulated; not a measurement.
{"formula": "Ce2CI2", "space_group": "R-3m", "property": "magnetic ground state among collinear orders", "method": {"name": "r²SCAN+rVV10", "program": "dft", "known_error": "On compounds of Ce, Yb and the actinides in our tests, it told rightly whether a magnet has a net moment or is an antiferromagnet in 29 of 41, and gave moments to 30 of 43 that have no magnetic order. Its competing phases and elements may have used any of our builds. Put on one zero, their energies agreed within 0.13 meV per atom in nine of ten, but about one magnetic run in fifty ended in another state."}, "notes": ["The moments are spins alone, and a site's is that within a sphere whose radius is about 0.4 of its atom's shortest bond.", "The values with spin–orbit coupling rest on a further run, with no atom moved and the spins started along c. All the others leave it out. A small change in Ce's spin doesn't show that the coupling matters little.", "The polarisation is averaged over about 0.1 eV.", "r²SCAN leaves the 4f electron of trivalent Ce at the Fermi level, which can make an insulator a metal. A partly filled 4f shell has several states in r²SCAN, and a calculation can end in one that is up to 0.1 eV per atom above the lowest.", "Without a U, r²SCAN+rVV10 can turn an insulating oxide or halide with moments into a metal.", "r²SCAN+rVV10 can give a metal moments that are too large, or that the real one lacks, and can choose the wrong order.", "The moment on Ce is the spin alone, without the orbital moment, which opposes the spin and is usually larger."], "caution": "Some of these results are doubtful; see the notes after them.", "structure": {"cell": {"a": 3.987, "c": 32.062}, "sites": [["Ce", "6c", 0, 0, 0.3762], ["C", "3a", 0, 0, 0], ["I", "6c", 0, 0, 0.2204]], "relaxed_in": "r²SCAN+rVV10", "starting_structure": "a guess, made by putting other elements into a known structure and scaling its cell"}, "values": {"magnetic_order": "ferromagnetic", "kind_of_order_is_decided_in_this_method": false, "net_moment_μB_per_formula_unit": 1.99, "magnetisation_T": 0.16, "site_moments_μB": {"Ce": 0.86, "C": -0.11}, "spin_polarisation_at_fermi_level_percent": 81, "with_spin_orbit": {"sizes_of_spin_moments_μB": {"Ce": 0.78, "C": 0.18}, "net_spin_moment_μB_per_formula_unit": 1.86}, "without_it_on_the_same_k_points": {"sizes_of_spin_moments_μB": {"Ce": 0.86, "C": 0.11}, "net_spin_moment_μB_per_formula_unit": 1.96}, "list_of_orders": [{"order": "spins opposed in none of the Ce–Ce pairs at 3.59 Å and all at 7.94 Å", "energy_meV_per_magnetic_atom": 0.0}, {"order": "parallel spins", "energy_meV_per_magnetic_atom": 0}, {"order": "spins opposed in all of the Ce–Ce pairs at 3.59 Å and all at 7.94 Å", "energy_meV_per_magnetic_atom": 6.0}, {"order": "spins opposed in all of the Ce–Ce pairs at 3.59 Å and none at 7.94 Å", "energy_meV_per_magnetic_atom": 6.0}]}, "ground_state": {"method": "r²SCAN+rVV10", "program": "dft", "energy_above_hull_meV_per_atom": 114}, "notes_on_the_results": {"notes": ["By their coarse meshes of k-points, the list's energies can be several meV off.", "By an estimate, a mixture with Ce₃C₂I₃ (structure by analogy, space group C222_1), which is not calculated here, lies about 3 meV per atom below the lowest calculated mixture of competing phases. That is too little for an estimate to count, so the energy above the hull may be too low. The estimate rests on a stored DFT result in the DFT code's r²SCAN+rVV10.", "The magnetic order is undecided, since the lowest states are too close to rank with confidence. One of them has opposed spins and no net moment, and the values are for another.", "This is the lowest state found from 14 collinear starts. The list's distances and energies, per Ce, are from rougher runs with fewer k-points, on the structure relaxed from parallel spins. With the full k-points, and relaxed only where that promised a gain, the best other state lies within 0.1 meV per Ce of it. The list leaves out further states, from +10.2 up.", "The minority spin has a gap of 0.77 eV, with the Fermi level within 0.05 eV of its upper edge.", "Spin–orbit coupling takes the ground state's density of states at the Fermi level from 0.72 to 1.35 per eV per atom. So large a change may come from a sharp peak, and is then unreliable."]}}